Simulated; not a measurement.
{"material": "Fm-3m Cu(100) on Pnma YAlO₃(100)", "family": "metals on semiconductors and insulators", "design": {"substrate": "YAlO3", "film": "Cu", "fit": 1}, "method": "One abrupt interface between two stoichiometric slabs in vacuum, at 0 K, with the film strained to the substrate. Indices are on the axes of each space group's standard setting. Each crystal was relaxed beforehand in r²SCAN+rVV10 in VASP. The learned potential PET-MAD ranked its faces and endings, and with D3 chose the arrangement, and but for magnetic metals and some other magnets set the film's thinning and inner displacements and each slab's far face, which DFT holds as they are. r²SCAN+rVV10 in our DFT code (PAW, 480 eV, dipole correction) relaxed up to 6 Å on each side of the interface, and the same atoms of each slab alone, for up to three pairs of endings. The values are those of the pair with the highest work of separation less the cost of its two cuts, which is the potential's less what the bare slabs gain in DFT. Band edges are those of the unstrained bulk crystals in HSE06, plus any spin–orbit shift from r²SCAN in VASP, lined up by the atoms' potentials in each slab's middle, and followed to the interface along any field there.", "check_against_measurements": {"summary": "The barriers were compared with published measurements on 249 pairs, whatever face was measured and with a pair's two barriers related by its measured gap, and were 0.45 eV off for electrons and 0.53 for holes (root mean square), with the largest misses on wide gaps. Their differences between two substrates under one metal beat predicting none, though for electrons only narrowly without the gaps of over 5 eV, but those between two metals on one substrate didn't: they were 0.44 eV off against 0.38, though 70% of those measured at 0.2 eV or more had the right sign. The works were compared with those of 62 pairs, mostly from liquid drops on ceramics or glass and then raised by 28% (the median by which the solid metals' calculated surface energies exceed their liquids' measured surface tensions), and were 0.76 J/m² too high on average, most of all on nitrides, SiC and diamond, and their differences were worse than predicting none (1.04 against 0.54 J/m²). The dipole is unchecked. Where two metals' barriers were calculated to differ by 0.65 eV or more, the measured difference was typically a third of that, so a ranking of metals is the calculation's, and may not hold in real contacts. The 25 electron barriers that were calculated at 0.6 eV or less, with 1.5 eV or more for holes, were 0.5 eV too low on average. About a fifth of the library was added after this comparison: most of its magnets, ordered alloys and semimetals, every crystal of over 24 atoms, and those with Pr, Nd or a noble gas. Eleven electron barriers with those metals, seven of them Cr's, were then 0.77 eV off, or 0.43 without Cr on BN, which was 2.2 eV too low. Three more were stopped unfinished.", "properties": {"electron barrier": {"bar": "missed, with an error in a change of substrate of 0.63 eV, against a bar of 0.40 and 1.31 for predicting no change", "least_change_taken_as_resolved": "0.65 eV"}, "hole barrier": {"bar": "missed, with an error in a change of substrate of 0.80 eV, against a bar of 0.40 and 1.71 for predicting no change", "least_change_taken_as_resolved": "0.8 eV"}}, "failed": {"a barrier's change between two metals on one substrate": "an error of 0.44 eV, against a bar of 0.40 and 0.38 for predicting no change", "work of separation": "an error in a change of 1.04 J/m², against a bar of 0.45 and 0.54 for predicting no change"}}, "warnings": ["Nothing tests how far the two crystals would react in time, or whether this interface could be grown. Other faces, endings or oxygen contents can give very different values."], "caution": "Some of these results are doubtful; see the notes after them.", "substrate": {"formula": "YAlO3", "space_group": "Pnma", "lattice_lengths_A": [5.308, 7.359, 5.168], "face": "(100)", "cells_in_the_ending": 1, "outer_planes_before_relaxing": "O₂, YAl₂O at 1.0 Å, YO at 1.3 Å, O₂ at 2.2 Å", "on_the_relaxed_bare_face": "each element's outermost atom lies at a depth of 0.0 Å for O, 0.6 Å for Y and 1.0 Å for Al", "hse06_gap_eV": 7.36, "r2scan_rvv10_gap_without_spin_orbit_coupling_eV": 6.24, "spin_orbit_coupling_included": true, "bare_ionisation_energy_eV": 7.95, "bare_electron_affinity_eV": 0.59}, "film": {"formula": "Cu", "space_group": "Fm-3m", "lattice_lengths_A": [3.569, 3.569, 3.569], "face": "(100)", "cells_in_the_ending": 1, "outer_planes_before_relaxing": "Cu, Cu at 1.8 Å", "note": "The lattice lengths are the unstrained crystal's, and the bare levels the strained film's.", "bare_work_function_eV": 4.57}, "fit": "6 cells of Cu(100) on 1 of YAlO₃(100), with [011] along [001], in 38.0 Å² and 112 atoms; the film is strained by +2.4% and −2.8% in the plane and +0.3% along its normal", "values": {"electron_barrier_eV": 2.99, "hole_barrier_eV": 4.37, "work_of_separation_J_per_m2": 1.25, "shortest_distance_across_A": 2.03, "interface_dipole_eV": 1.0}, "standard_errors": {}, "definitions": {"electron_barrier_eV": "The substrate's conduction edge less the Fermi level.", "hole_barrier_eV": "The Fermi level less the substrate's valence edge.", "work_of_separation_J_per_m2": "The energy to part the interface into two relaxed slabs, with the film still strained.", "shortest_distance_across_A": "The shortest distance between an atom of the substrate and one of the film.", "interface_dipole_eV": "How far joining raises the film's levels against the substrate's, from where a common vacuum level puts them."}, "search": ["the learned potential PET-MAD, with D3's dispersion, relaxed 32 placings, and has a work of separation of 1.52 J/m² for this one", "YAlO₃ ends, before relaxing and in one cell of its face, in O₂, YAl₂O at 1.0 Å, YO at 1.3 Å, O₂ at 2.2 Å"], "other_endings": [], "bonding": "shortest distance across 2.03 Å (Cu–O, the film's atom first); contacts within 1.17 times their covalent radii and 0.7 Å of both atoms' shortest: Cu–O 5.3 per nm² at 2.03–2.04 Å, Cu–Y 7.9 per nm² at 3.18–3.45 Å", "structure": {"cell_A": [[5.168, 0.0, 0.0], [0.0, 7.359, 0.0], [0.0, 0.0, 44.8]], "symbols": "O O Y O Al Al O Y O O O O Y O Al Al O Y O O O O Y O Al Al O Y O O O O Y O Al Al O Y O O O O Y O Al Al O Y O O O O Y O Al Al O Y O O O O Y O Al Al O Y O O Cu Cu Cu Cu Cu Cu Cu Cu Cu Cu Cu Cu Cu Cu Cu Cu Cu Cu Cu Cu Cu Cu Cu Cu Cu Cu Cu Cu Cu Cu Cu Cu Cu Cu Cu Cu Cu Cu Cu Cu Cu Cu", "substrate_atoms": 70, "positions_from_the_learned_potential_A": [[3.52, 3.56, 7.3], [3.52, 0.12, 7.3], [2.73, 5.52, 7.95], [0.43, 1.84, 8.02], [5.05, 0.09, 8.3], [5.05, 3.59, 8.3], [4.95, 5.52, 8.23], [2.62, 1.84, 8.38], [1.5, 3.98, 9.26], [1.5, 7.06, 9.26], [4.13, 3.37, 9.86], [4.13, 0.31, 9.86], [0.12, 5.52, 10.57], [2.15, 1.84, 10.75], [2.58, 0.02, 10.86], [2.58, 3.66, 10.86], [3.01, 5.52, 10.94], [5.12, 1.84, 11.19], [1.08, 4.01, 11.98], [1.08, 7.03, 11.98], [3.65, 3.36, 12.44], [3.65, 0.32, 12.44], [2.52, 5.52, 13.26], [0.43, 1.84, 13.43], [0.0, 0.0, 13.54], [0.0, 3.68, 13.54], [4.74, 5.52, 13.65], [2.64, 1.84, 13.81], [1.52, 4.0, 14.64], [1.52, 7.04, 14.64], [4.1, 3.36, 15.09], [4.1, 0.32, 15.09], [0.06, 5.52, 15.92], [2.15, 1.84, 16.08], [2.58, 0.0, 16.19], [2.58, 3.68, 16.19], [3.01, 5.52, 16.3], [5.11, 1.84, 16.47], [1.07, 4.0, 17.29], [1.07, 7.04, 17.29], [3.65, 3.36, 17.75], [3.65, 0.32, 17.75], [2.52, 5.52, 18.57], [0.43, 1.84, 18.74], [0.0, 0.0, 18.85], [0.0, 3.68, 18.85], [4.74, 5.52, 18.96], [2.64, 1.84, 19.12], [1.52, 4.0, 19.94], [1.53, 7.04, 19.94], [4.1, 3.36, 20.43], [4.1, 0.32, 20.43], [0.05, 5.52, 21.19], [2.17, 1.84, 21.42], [2.58, 7.35, 21.52], [2.58, 3.69, 21.52], [3.02, 5.52, 21.64], [5.09, 1.84, 21.79], [1.04, 4.01, 22.55], [1.04, 7.03, 22.55], [3.64, 3.38, 23.15], [3.64, 0.3, 23.15], [2.55, 5.52, 23.92], [0.33, 1.84, 24.05], [0.07, 7.29, 24.1], [0.06, 3.75, 24.11], [4.72, 5.52, 24.34], [2.55, 1.84, 24.5], [1.58, 3.88, 25.12], [1.58, 7.16, 25.11], [4.08, 3.05, 37.5], [0.2, 1.82, 35.78], [4.08, 3.05, 33.99], [0.2, 1.83, 32.24], [4.07, 3.05, 30.46], [0.22, 1.83, 28.7], [4.06, 3.03, 26.98], [4.08, 0.6, 37.5], [0.2, 6.73, 35.78], [4.08, 0.6, 33.99], [0.2, 6.73, 32.24], [4.07, 0.6, 30.46], [0.2, 6.72, 28.71], [4.06, 0.63, 26.99], [4.08, 5.5, 37.5], [0.2, 4.28, 35.78], [4.08, 5.51, 33.99], [0.2, 4.28, 32.24], [4.08, 5.5, 30.49], [0.21, 4.29, 28.71], [4.13, 5.51, 26.92], [1.49, 3.05, 37.5], [2.78, 1.82, 35.78], [1.49, 3.05, 33.99], [2.79, 1.83, 32.24], [1.49, 3.06, 30.48], [2.74, 1.83, 28.71], [1.47, 3.06, 26.96], [1.49, 0.6, 37.5], [2.78, 6.73, 35.78], [1.49, 0.6, 33.99], [2.79, 6.73, 32.24], [1.49, 0.59, 30.48], [2.79, 6.72, 28.69], [1.46, 0.59, 26.96], [1.49, 5.5, 37.5], [2.78, 4.28, 35.78], [1.49, 5.51, 33.99], [2.79, 4.28, 32.24], [1.5, 5.51, 30.49], [2.8, 4.29, 28.7], [1.53, 5.5, 26.93]], "relaxed_positions_A": [[3.52, 3.56, 7.3], [3.52, 0.12, 7.3], [2.73, 5.52, 7.95], [0.43, 1.84, 8.02], [5.05, 0.09, 8.3], [5.05, 3.59, 8.3], [4.95, 5.52, 8.23], [2.62, 1.84, 8.38], [1.5, 3.98, 9.26], [1.5, 7.06, 9.26], [4.13, 3.37, 9.86], [4.13, 0.31, 9.86], [0.12, 5.52, 10.57], [2.15, 1.84, 10.75], [2.58, 0.02, 10.86], [2.58, 3.66, 10.86], [3.01, 5.52, 10.94], [5.12, 1.84, 11.19], [1.08, 4.01, 11.98], [1.08, 7.03, 11.98], [3.65, 3.36, 12.44], [3.65, 0.32, 12.44], [2.52, 5.52, 13.26], [0.43, 1.84, 13.43], [0.0, 0.0, 13.54], [0.0, 3.68, 13.54], [4.74, 5.52, 13.65], [2.64, 1.84, 13.81], [1.52, 4.0, 14.64], [1.52, 7.04, 14.64], [4.1, 3.36, 15.09], [4.1, 0.32, 15.09], [0.06, 5.52, 15.92], [2.15, 1.84, 16.08], [2.58, 0.0, 16.19], [2.58, 3.68, 16.19], [3.01, 5.52, 16.3], [5.11, 1.84, 16.47], [1.07, 4.0, 17.29], [1.07, 7.04, 17.29], [3.65, 3.36, 17.75], [3.65, 0.32, 17.75], [2.52, 5.52, 18.57], [0.43, 1.84, 18.74], [0.0, 0.0, 18.85], [0.0, 3.68, 18.85], [4.74, 5.52, 18.96], [2.64, 1.84, 19.12], [1.53, 4.0, 19.93], [1.53, 7.04, 19.93], [4.1, 3.36, 20.42], [4.1, 0.32, 20.42], [0.06, 5.52, 21.2], [2.18, 1.84, 21.42], [2.59, 7.35, 21.51], [2.59, 3.69, 21.51], [3.02, 5.52, 21.63], [5.1, 1.84, 21.79], [1.05, 4.0, 22.54], [1.05, 7.04, 22.54], [3.64, 3.38, 23.14], [3.64, 0.3, 23.14], [2.56, 5.52, 23.94], [0.32, 1.84, 24.04], [0.08, 7.29, 24.08], [0.08, 3.75, 24.08], [4.74, 5.52, 24.29], [2.55, 1.84, 24.5], [1.58, 3.86, 25.12], [1.58, 7.18, 25.11], [4.06, 3.05, 37.6], [0.19, 1.82, 35.87], [4.06, 3.05, 34.09], [0.19, 1.82, 32.33], [4.06, 3.04, 30.53], [0.2, 1.82, 28.76], [4.04, 3.03, 27.04], [4.06, 0.59, 37.6], [0.19, 6.73, 35.87], [4.06, 0.59, 34.09], [0.19, 6.73, 32.33], [4.06, 0.6, 30.53], [0.19, 6.72, 28.77], [4.04, 0.62, 27.04], [4.06, 5.5, 37.6], [0.19, 4.27, 35.87], [4.06, 5.5, 34.09], [0.19, 4.27, 32.33], [4.07, 5.5, 30.56], [0.19, 4.28, 28.77], [4.11, 5.5, 27.02], [1.48, 3.05, 37.6], [2.77, 1.82, 35.87], [1.48, 3.05, 34.09], [2.77, 1.82, 32.33], [1.48, 3.05, 30.56], [2.72, 1.82, 28.74], [1.44, 3.07, 26.99], [1.48, 0.59, 37.6], [2.77, 6.73, 35.87], [1.48, 0.59, 34.09], [2.77, 6.73, 32.33], [1.48, 0.59, 30.56], [2.78, 6.72, 28.76], [1.44, 0.57, 26.98], [1.48, 5.5, 37.6], [2.77, 4.27, 35.87], [1.48, 5.5, 34.09], [2.77, 4.27, 32.33], [1.48, 5.5, 30.56], [2.78, 4.28, 28.76], [1.52, 5.5, 27.01]], "largest_force_eV_per_A": 0.055}, "notes_on_the_results": {"known_limit": "Against measurements of liquid metals on crystals with a gap, this method's works of separation did worse than predicting no change. They are those of ideal, clean faces, and can be many times the measured ones, above all on diamond, SiC and nitrides. "}, "run_times": ["structure search with the learned potential PET-MAD and D3 (112 atoms): 216 s on 16 vCPUs (Intel Xeon).", "r²SCAN+rVV10 potentials and edges of a bulk crystal in our DFT code (20 atoms): 11 s on 16 vCPUs (AMD EPYC).", "HSE06 band edges of a bulk crystal in our DFT code (20 atoms): 8 s on 16 vCPUs (AMD EPYC).", "r²SCAN+rVV10 relaxation of a slab in our DFT code, 3 runs (42 to 112 atoms): 50 to 638 s each on 16 vCPUs (AMD EPYC).", "r²SCAN+rVV10 single point of a slab in our DFT code, 3 runs (42 to 112 atoms): 34 to 320 s each on 16 vCPUs (AMD EPYC, Intel Xeon)."]}